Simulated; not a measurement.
{"formula": "Pd6InSb", "space_group": "P4/mmm", "property": "orbital make-up of the electronic states", "method": {"name": "r²SCAN, with Löwdin's projections of the states", "program": "our DFT code", "known_error": "In our tests on 61 crystals, our DFT code and VASP agreed within 0.05 eV on a centre and 1 point on a share nine times in ten, but another choice of orbitals often changes a share by 10 to 60% of itself, and typically moves a centre by 0.1 eV, or by 0.3 for an early metal's d and 0.7 for a metal's p."}, "notes": ["Our DFT code projects the states on free atoms' orbitals, made orthogonal by Löwdin's method, and our own script averages over energy, so counts and shares are approximate.", "A shell's centre is the mean energy of the middle 80% of its filled states, over all its element's atoms, and its marks are the means around their 10% and 90% points. Its count includes its share of the bonds, so a formally empty shell has one too.", "Energies are from the Fermi level, and states are counted down to −12 eV, or −17 for In 5s, In 5p, Sb 5s and Sb 5p. A shell may have gaps between its marks, so its centre is a mean and needn't be a level. Weight in a distant band can pull a mark far out, and the centre too.", "Densities of states are of both spins, and are converged to about 5%, except beside narrow peaks and in dips. Those at the Fermi level are averaged over about 0.1 eV, so beside a steep edge they take in its tail.", "The rest of the states lies in shells that aren't named, such as most elements' outer s, or in no orbital, as between the atoms. Most metals' empty p shells aren't projected on, so their neighbours' counts and shares take in part of that weight.", "These states are calculated without spin–orbit coupling, which would split In 5p and Sb 5p."], "values": {"filled_shells": {"Pd 4d": {"electrons_per_atom": 9.4, "centre_eV": -2.68, "lower_mark_eV": -4.6, "upper_mark_eV": -0.9}, "In 5s": {"electrons_per_atom": 1.2, "centre_eV": -5.8, "lower_mark_eV": -7.7, "upper_mark_eV": -0.7}, "In 5p": {"electrons_per_atom": 1.9, "centre_eV": -3.68, "lower_mark_eV": -5.9, "upper_mark_eV": -1.3}, "Sb 5s": {"electrons_per_atom": 1.6, "centre_eV": -9.75, "lower_mark_eV": -11.4, "upper_mark_eV": -1.3}, "Sb 5p": {"electrons_per_atom": 3.0, "centre_eV": -4.88, "lower_mark_eV": -6.3, "upper_mark_eV": -1.6}}, "states_at_the_fermi_level_per_eV_per_atom": 0.16, "mean_states_per_eV_per_atom_in_ranges_from_the_fermi_level": {"−1.5 to 0 eV": 1.13, "−0.3 to 0 eV": 0.48, "0 to 0.3 eV": 0.13, "0 to 1.5 eV": 0.34}, "shares_at_the_fermi_level_percent": {"Pd 4d": 66, "Sb 5p": 11, "In 5s": 7, "In 5p": 5, "the rest": 11}, "states_at_the_fermi_level_per_eV_per_atom_of_its_element": {"Pd 4d": 0.14, "In 5s": 0.093, "In 5p": 0.061, "Sb 5s": 0.004, "Sb 5p": 0.14}}, "structure": {"cell": {"a": 4.003, "c": 8.024}, "sites": [["Pd", "1a", 0, 0, 0], ["Pd", "1b", 0, 0, 0.5], ["Pd", "4i", 0, 0.5, 0.252], ["In", "1c", 0.5, 0.5, 0], ["Sb", "1d", 0.5, 0.5, 0.5]], "relaxed_in": "r²SCAN", "starting_structure": "a guess, made by putting other elements into a known structure and scaling its cell"}, "ground_state": {"method": "r²SCAN", "program": "our DFT code", "energy_above_hull_meV_per_atom": 4, "magnetic_order": "none"}, "notes_on_the_results": {"notes": ["Within 1.5 eV of the Fermi level the density of states, per eV and atom and averaged over about 0.1 eV, is highest (1.90) at −1.35 eV. Within 1.5 eV of the Fermi level it is lowest (0.13) at +0.20 eV."]}, "run_times": {"this_property": ["Our DFT code, r²SCAN single point with density of states (8 atoms, 405 k-points, 2,048-point k-mesh for the density of states): 74 s on 4 vCPUs (Intel Xeon)."]}}